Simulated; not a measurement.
{"formula": "SnSbBS4", "space_group": "P2_1", "property": "Bader charges", "method": {"name": "r²SCAN+rVV10, with Bader's analysis of the density", "program": "our DFT code", "known_error": "In our tests on over 100 crystals, our DFT code's and VASP's mean charges of an element differed by 0.01 e in the median, and by about 0.3 e at most, in perchlorates, where our DFT code's match a calculation with all the electrons."}, "notes": ["Sites are numbered by element in the order of the structure's list, and are given only where an element's atoms differ by 0.05 e or more.", "A Bader charge is not an oxidation state: in a salt it's usually smaller, and in an alloy it also counts how the atoms share the space.", "Our own script averages the atoms' charges, and gives any maximum of the density on a bond between two like atoms of a non-metal or metalloid to those atoms.", "The values leave out spin–orbit coupling.", "The remaining notes are on the crystal's structure and ground state.", "The gap in r²SCAN+rVV10 is typically 20 to 30% too narrow, by our tests."], "structure": {"cell": {"a": 5.976, "b": 6.22, "c": 9.264, "beta": 108.03}, "sites": [["Sn", "2a", 0.2311, 0, 0.4376], ["Sb", "2a", 0.1975, 0.9277, 0.8389], ["B", "2a", 0.3386, 0.4254, 0.8007], ["S", "2a", 0.0586, 0.4209, 0.8367], ["S", "2a", 0.0884, 0.411, 0.4205], ["S", "2a", 0.4872, 0.1786, 0.7814], ["S", "2a", 0.4945, 0.6712, 0.7931]], "relaxed_in": "r²SCAN+rVV10", "starting_structure": "a guess, made by putting other elements into another crystal's structure, and relaxing or resizing it with learned potentials"}, "values": {"mean_charges_e": {"Sn": 1.1, "Sb": 1.28, "B": 1.77, "S": -1.04}, "charges_of_unlike_sites_e": {"S1": -1.13, "S2": -0.91, "S3": -1.05, "S4": -1.06}, "mean_basin_volumes_Å3": {"Sn": 24.5, "Sb": 24.1, "B": 3.9, "S": 27.8}}, "ground_state": {"method": "r²SCAN+rVV10", "program": "our DFT code", "energy_above_hull_meV_per_atom": 0, "magnetic_order": "none"}, "run_times": {"this_property": ["Our DFT code, r²SCAN+rVV10 single point with Bader charges (14 atoms, 120 k-points): 15 s on 16 vCPUs (AMD EPYC)."]}}